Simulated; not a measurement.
{"formula": "Na4Ge2S5", "space_group": "P-1", "property": "Bader charges", "method": {"name": "r²SCAN, with Bader's analysis of the density", "program": "our DFT code", "known_error": "In our tests on over 100 crystals, our DFT code's and VASP's mean charges of an element differed by 0.01 e in the median, and by about 0.3 e at most, in perchlorates, where our DFT code's match a calculation with all the electrons."}, "notes": ["Sites are numbered by element in the order of the structure's list, and are given only where an element's atoms differ by 0.05 e or more.", "A Bader charge is not an oxidation state: in a salt it's usually smaller, and in an alloy it also counts how the atoms share the space.", "Our own script averages the atoms' charges, and gives any maximum of the density on a bond between two like atoms of a non-metal or metalloid to those atoms.", "The remaining notes are on the crystal's structure and ground state.", "The gap in r²SCAN is typically 20 to 30% too narrow, by our tests."], "structure": {"cell": {"a": 6.795, "b": 7.787, "c": 10.201, "alpha": 73.6, "beta": 70.65, "gamma": 81.62}, "sites": [["Na", "1a", 0, 0, 0], ["Na", "1h", 0.5, 0.5, 0.5], ["Na", "2i", 0.0797, 0.4809, 0.3167], ["Na", "2i", 0.2032, 0.0011, 0.5958], ["Na", "2i", 0.2684, 0.5036, 0.8965], ["Ge", "2i", 0.3813, 0.1606, 0.1654], ["Ge", "2i", 0.4263, 0.8379, 0.2293], ["S", "2i", 0.0656, 0.2468, 0.1521], ["S", "2i", 0.1693, 0.7461, 0.4256], ["S", "2i", 0.2638, 0.2505, 0.7475], ["S", "2i", 0.3656, 0.7376, 0.0524], ["S", "2i", 0.4563, 0.2534, 0.3257]], "relaxed_in": "r²SCAN", "starting_structure": "a guess, made by putting other elements into another crystal's structure, and relaxing or resizing it with learned potentials"}, "values": {"mean_charges_e": {"Na": 0.87, "Ge": 1.07, "S": -1.12}, "charges_of_unlike_sites_e": {"S1": -1.16, "S2": -1.16, "S3": -1.15, "S4": -1.0, "S5": -1.14}, "mean_basin_volumes_Å3": {"Na": 9.7, "Ge": 14.8, "S": 35.1}}, "ground_state": {"method": "r²SCAN", "program": "our DFT code", "energy_above_hull_meV_per_atom": 0, "magnetic_order": "none"}, "run_times": {"this_property": ["Our DFT code, r²SCAN single point with Bader charges (22 atoms, 96 k-points): 16 s on 16 vCPUs (Intel Xeon)."]}}